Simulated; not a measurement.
{"formula": "Cs3HgSn4", "space_group": "Pmmn", "property": "plasma frequency and Fermi velocity", "method": {"name": "r²SCAN", "program": "The DFT code and BoltzTraP2 26.3.1", "known_error": "In our tests on 28 metals, its plasma frequencies missed the measured ones by 13% in the median and were mostly too high, most of all in the magnets Fe and FeSn, at 1.7 and 2.6 times the measured."}, "notes": ["BoltzTraP2 interpolated the bands from 150 irreducible k-points. The sums over the Fermi surface are at 300 K, without spin–orbit coupling. The plasma frequency is Drude's, unscreened. All electrons are taken to have one mean free path λ, which isn't calculated. Correlations that make electrons heavier are left out."], "structure": {"origin_choice": 2, "cell": {"a": 7.599, "b": 14.128, "c": 6.621}, "sites": [["Cs", "2a", 0.25, 0.25, 0.0683], ["Cs", "4e", 0.25, 0.0141, 0.667], ["Hg", "2b", 0.25, 0.75, 0.8131], ["Sn", "4e", 0.25, 0.6301, 0.1656], ["Sn", "4f", 0.5438, 0.25, 0.5584]], "relaxed_in": "r²SCAN", "starting_structure": "a guess, made by putting other elements into another crystal's structure, and relaxing or resizing it with learned potentials"}, "values": {"plasma_frequency_eV": 1.6, "rms_fermi_velocity_1e5_m_per_s": 3.31, "resistivity_times_mean_free_path_1e-16_ohm_m2": 66.2, "lowest_plasma_frequency_eV": 0.78, "highest_plasma_frequency_eV": 2.4, "resistivity_times_mean_free_path_along_best_axis_1e-16_ohm_m2": 29.7, "resistivity_times_mean_free_path_along_worst_axis_1e-16_ohm_m2": 239}, "ground_state": {"method": "r²SCAN", "program": "dft", "energy_above_hull_meV_per_atom": 22, "magnetic_order": "none"}, "notes_on_the_results": {"notes": ["The plasma frequency is 2.40 eV along c, 1.13 along a and 0.78 along b, with a root mean square of 1.60. On their own k-mesh, these sums have 0.40 states per eV and atom at the Fermi level.", "The resistivity times λ is 29.7 × 10⁻¹⁶ Ω m² along c, 135 along a and 239 along b, with a harmonic mean of 66.2."]}, "run_times": {"this_property": ["r²SCAN single point with band energies, 5 runs (16 atoms, 64 k-points): from 15 s (bands at 69 k-points) to 85 s (bands at 320 k-points) on 16 vCPUs, summing to 3.7 min.", "BoltzTraP2, band interpolation and Boltzmann transport, 3 runs (16 atoms, 4 bands): from 2 s (28 irreducible k-points) to 2 s (150 irreducible k-points) on 4 vCPUs (AMD EPYC), summing to 6 s.", "Together these used 60 vCPU-minutes."]}}